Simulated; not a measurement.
{"formula": "In2PoSe2", "space_group": "I4_1md", "property": "band gap", "method": {"name": "HSE06, without phonons or spin–orbit coupling, but for the values that name the coupling", "program": "dft", "known_error": "We have no test against measurement on compounds of Po or At, and in our tests on 56 of Tl, Pb or Bi, HSE06 without spin–orbit coupling missed the measured gap by 0.5 eV on average, and was usually too wide."}, "notes": ["The change that spin–orbit coupling makes to the gap is from HSE06 made self-consistent with it.", "In our tests on 16 gaps under 4 eV, HSE06 with the coupling was 0.2 eV narrower than measured on average, and it can be 1 eV narrower in an ionic crystal.", "The remaining notes are on the crystal's structure and ground state.", "Nearly all the compounds of Po from which the hull is built are copies of like elements' compounds, so a missing competing phase is likelier than usual."], "structure": {"cell": {"a": 7.775, "c": 11.278}, "sites": [["In", "8b", 0, 0.2285, 0], ["Po", "4a", 0, 0, 0.5835], ["Se", "8b", 0, 0.2477, 0.2299]], "relaxed_in": "r²SCAN+rVV10", "starting_structure": "a guess, made by putting other elements into another crystal's structure, with its cell estimated from like compounds, by learned potentials and a fit to DFT's volumes"}, "values": {"band_gap_eV": 1.81, "gap_type": "direct", "valence_top_at": "Γ", "conduction_bottom_at": "Γ", "least_direct_gap_eV": 1.81, "band_gap_with_spin_orbit_eV": 1.4, "gap_type_with_spin_orbit": "indirect, but nearly direct", "least_direct_gap_with_spin_orbit_eV": 1.42}, "ground_state": {"method": "r²SCAN+rVV10", "program": "dft", "energy_above_hull_meV_per_atom": 1, "band_gap_eV": 1.43, "band_gap_with_spin_orbit_eV": 1.08, "magnetic_order": "none"}, "run_times": {"this_property": ["HSE06 single point with band energies, 2 runs (10 atoms): 33 s (16 k-points, bands at 1 k-point) and 1.7 min (75 k-points, bands at 4 k-points) on 16 vCPUs (Intel Xeon).", "HSE06+SOC single point with band energies (10 atoms, 16 k-points, bands at 1 k-point): 2.5 min on 32 vCPUs (Intel Xeon).", "Together these used 1.9 vCPU-hours."]}}